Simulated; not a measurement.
{"material": "amorphous Si₆₅La₂₉Al₆ oxide", "family": "silicate, aluminate and oxynitride glasses", "design": {"Al": 6, "Mg": 0, "Sr": 0, "La": 29, "Y": 0, "Sc": 0, "Ta": 0, "Ti": 0, "nitrogen": 0}, "nominal_atomic_percent": {"Si": 23.01, "La": 10.27, "Al": 2.12, "O": 64.6}, "method": "One small cell of this glass, which a learned potential quenched from the melt. r²SCAN in the DFT code relaxed the atoms without spin, in a cell whose volume the potential had set, and HSE06 was run on the result. A gap lies between a cell's highest filled and lowest empty levels at Γ, so tail and defect states count. The formation energy is from the elements' crystals and O₂ and N₂ molecules, with no correction. The quench is many orders of magnitude faster than any real melt's, and the glass has no hydrogen or pores, so a deposited film may be denser or lighter. This composition may crystallise or unmix when it is really melted.", "check_against_measurements": "None of these values has been checked against measurements.", "atoms_in_the_cell": {"Al": 1, "La": 9, "O": 53, "Si": 19}, "shows_crystalline_order": false, "formation_energy_ev_per_atom": -3.189, "r2scan_gap_ev": 4.802, "hse06_gap_ev": 6.03, "relaxation": {"converged": true, "steps": 7, "energy_change_ev": -0.135, "largest_force_left_ev_per_angstrom": 0.041}, "structure_from_the_learned_potential": {"cubic_cell_side_angstrom": 10.73, "positions_angstrom": {"Al": [[0.606, 0.256, 5.99]], "La": [[6.237, 8.642, 3.686], [2.448, 0.091, 10.394], [4.662, 7.5, 10.01], [9.005, 9.474, 0.633], [3.285, 10.636, 3.962], [6.626, 1.87, 2.521], [6.92, 9.822, 7.801], [7.273, 2.823, 6.446], [2.713, 4.886, 1.624]], "O": [[8.814, 0.056, 9.036], [9.943, 2.199, 1.732], [3.195, 7.19, 1.041], [5.022, 0.059, 2.207], [1.884, 2.26, 1.139], [0.476, 7.68, 5.05], [4.18, 2.841, 6.79], [4.821, 9.977, 10.307], [5.889, 3.335, 0.888], [6.167, 8.58, 1.302], [9.979, 10.512, 5.073], [1.465, 1.422, 4.928], [8.464, 2.564, 4.045], [9.616, 6.384, 3.535], [4.069, 4.995, 10.512], [0.41, 0.565, 7.683], [7.123, 0.255, 0.726], [1.826, 9.731, 5.879], [5.267, 6.824, 5.235], [8.725, 4.351, 2.282], [5.207, 7.919, 7.688], [5.478, 4.211, 5.062], [2.227, 9.682, 1.833], [4.388, 5.389, 3.034], [0.217, 4.615, 8.393], [0.068, 1.537, 10.094], [5.847, 1.17, 7.843], [7.752, 8.958, 5.603], [9.983, 8.773, 2.653], [2.629, 8.564, 9.346], [8.187, 6.724, 1.306], [3.732, 8.372, 3.386], [0.358, 4.176, 0.255], [0.71, 7.962, 7.654], [4.787, 9.382, 5.557], [6.514, 5.587, 10.214], [6.964, 5.99, 3.544], [7.719, 7.935, 9.765], [0.538, 3.427, 6.248], [7.646, 10.583, 3.595], [4.705, 1.876, 4.316], [0.242, 9.182, 10.098], [5.538, 3.47, 8.911], [2.93, 7.423, 6.271], [9.425, 2.476, 8.033], [2.743, 3.685, 4.699], [7.819, 0.677, 6.173], [8.806, 4.454, 6.631], [0.3, 3.567, 3.644], [3.448, 1.666, 9.097], [0.855, 6.59, 9.962], [9.104, 5.591, 9.908], [1.365, 7.165, 2.705]], "Si": [[1.239, 3.029, 4.876], [1.088, 8.085, 9.258], [10.101, 3.814, 7.293], [5.466, 5.6, 4.168], [4.675, 2.2, 8.25], [10.001, 1.069, 8.696], [7.867, 6.485, 10.425], [8.373, 5.862, 2.68], [10.667, 5.274, 9.815], [4.49, 7.925, 6.235], [9.557, 3.146, 3.033], [5.5, 4.241, 10.363], [5.752, 10.108, 0.894], [10.7, 7.617, 3.492], [2.641, 8.144, 2.207], [0.396, 2.539, 0.631], [1.474, 8.172, 6.225], [4.206, 3.118, 5.21], [8.39, 10.373, 5.043]]}}, "structure_relaxed_by_dft": {"cubic_cell_side_angstrom": 10.73, "positions_angstrom": {"Al": [[0.618, 0.273, 6.008]], "La": [[6.269, 8.646, 3.693], [2.431, 0.068, 10.351], [4.649, 7.511, 9.987], [8.979, 9.462, 0.607], [3.254, 10.602, 3.934], [6.601, 1.853, 2.502], [6.951, 9.825, 7.732], [7.303, 2.843, 6.507], [2.752, 4.891, 1.579]], "O": [[8.807, 0.085, 9.051], [9.966, 2.212, 1.753], [3.209, 7.183, 1.048], [5.031, 0.013, 2.255], [1.896, 2.312, 1.142], [0.479, 7.721, 5.02], [4.193, 2.79, 6.782], [4.755, 9.948, 10.372], [5.811, 3.343, 0.882], [6.204, 8.58, 1.309], [9.999, 10.578, 5.054], [1.497, 1.429, 4.941], [8.488, 2.524, 4.072], [9.593, 6.39, 3.563], [4.054, 5.009, 10.446], [0.417, 0.577, 7.707], [7.07, 0.272, 0.719], [1.823, 9.738, 5.9], [5.26, 6.813, 5.226], [8.74, 4.323, 2.319], [5.202, 7.929, 7.667], [5.486, 4.195, 5.079], [2.207, 9.669, 1.809], [4.42, 5.36, 3.027], [0.252, 4.637, 8.396], [0.069, 1.559, 10.11], [5.872, 1.159, 7.869], [7.803, 9.003, 5.587], [9.921, 8.786, 2.665], [2.611, 8.542, 9.322], [8.183, 6.671, 1.318], [3.66, 8.35, 3.403], [0.356, 4.194, 0.259], [0.69, 7.949, 7.635], [4.807, 9.37, 5.53], [6.499, 5.586, 10.216], [6.964, 5.954, 3.559], [7.743, 7.909, 9.789], [0.57, 3.4, 6.275], [7.643, 10.603, 3.587], [4.704, 1.878, 4.281], [0.237, 9.204, 10.058], [5.562, 3.475, 8.89], [2.922, 7.441, 6.272], [9.435, 2.502, 8.035], [2.762, 3.69, 4.711], [7.832, 0.713, 6.169], [8.857, 4.473, 6.613], [0.319, 3.561, 3.677], [3.48, 1.685, 9.13], [0.808, 6.618, 9.978], [9.079, 5.541, 9.894], [1.305, 7.171, 2.652]], "Si": [[1.271, 3.027, 4.898], [1.065, 8.091, 9.234], [10.132, 3.831, 7.296], [5.465, 5.578, 4.182], [4.693, 2.185, 8.26], [9.998, 1.09, 8.707], [7.862, 6.449, 10.437], [8.369, 5.835, 2.701], [10.66, 5.278, 9.819], [4.48, 7.926, 6.222], [9.577, 3.125, 3.076], [5.486, 4.246, 10.343], [5.734, 10.086, 0.916], [10.666, 7.63, 3.479], [2.603, 8.135, 2.198], [0.406, 2.56, 0.639], [1.467, 8.18, 6.216], [4.219, 3.095, 5.205], [8.414, 10.425, 5.022]]}}, "run_times": ["a learned potential's quench at 7 K/ps in LAMMPS, 4 melts to a run, 4 runs (401 atoms): 2,984 to 4,747 s each on 4 vCPUs (AMD EPYC).", "a learned potential's quench of 6 small cells in LAMMPS (79 atoms): 210 s on 4 vCPUs (AMD EPYC).", "r²SCAN relaxation, 6 runs (79 to 82 atoms): 27 to 75 s each on 16 vCPUs (AMD EPYC, Intel Xeon).", "r²SCAN single point, 6 runs (79 to 82 atoms): 8 to 18 s each on 16 vCPUs (AMD EPYC, Intel Xeon).", "HSE06 single point, 6 runs (79 to 82 atoms): 19 to 38 s each on 16 vCPUs (AMD EPYC, Intel Xeon)."]}